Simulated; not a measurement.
{"property": "local vibrational modes of a defect", "host": "wurtzite GaN", "formula": "GaN", "defect": "Mn on a site of Ga paired with an interstitial Be", "symbol": "Mn_Ga–Be_i", "charge": "+2", "space_group_of_the_host": "P6_3mc", "series": ["Local modes of an interstitial Be paired with another defect, in wurtzite GaN", "Local modes of Mn_Ga–Be_i in wurtzite GaN, by charge", "Local modes of Mn_Ga–Be_i(+2) across hosts"], "method": "Every value is calculated by DFT, and not measured, in the plane-wave PAW program VASP 6.6.1, and is in the meta-GGA r²SCAN unless it's under another method's name. The cell has 72 sites, on the lattice of r²SCAN in our DFT code, with one mean-value k-point, a cutoff of 500 eV and the PAW files Be, Ga_d_GW, Mn_pv and N_GW_new. Its charge has a uniform background, and its forces no correction for that. Each run began with a rough one in PBEsol, from neutral atoms, whose mismatch in charge can set off a BRMIX warning there. The form and spin that it starts from were the lowest at this charge in HSE06, in a search of many sites, shapes and spins in our DFT code, on an earlier build, in which this charge is stable for some Fermi levels. That leaves out states whose carrier spreads into the host's bands. Such a search misses a lower form in about 4% of cases. r²SCAN relaxed that start, and moved the light atom (Be#1) by ±0.02 Å along three axes. The other force constants began as the perfect supercell's in r²SCAN, with guessed springs for new bonds. Those that a local mode needs were then calculated, by further moves along it, until at least 95% of it lay along calculated moves. That analysis is by our own code. To compare methods, the screened hybrid HSE06 and the GGAs PBEsol and RPBE were each set to relax the defect in that cell, and to move it there along the highest of those modes, up to three (only the highest of a degenerate set), allowing for a small change in their shape. All keep that one lattice. Each method's own would change its values. There is no dispersion term, spin–orbit coupling, temperature or zero-point expansion of the lattice.", "lab_check": "For modes of heavier atoms, r²SCAN passed a check against 45 measured lines in semiconductors, with none in an oxide. It found no mode for one. Its harmonic values of the rest were 2.0% off on average and 9% at worst, and its changes between defects in one host were 8% off, with the right sign in 269 of the 270 that were over 3%. HSE06 was about 2% off, and PBEsol and RPBE 3 to 4% too low. Over both H and heavier atoms, 45 isotope shifts were 4.6% off. Most of the measured lines were read in abstracts, reviews and tables, and no mode in a gap of the host's bands was among them.", "known_error": "In 95 defects in oxides, nitrides and other crystals with wide gaps, a cell of about twice this size changed local modes by 0.5% on average and 2.6% at most, but for one that relaxed otherwise. A 2×2×2 k-mesh changed those of about 120 defects by 0.2% on average and 3% at most. Harder PAW files at 950 eV changed 115 defects' modes by 0.5% on average and 7% at most. Moving every atom changed three defects' by at most 0.2%. A mode near a band's edge can count as local in one cell and not in another, and one can be missed if it's weakly localised, above all in a gap, or if it lies mostly on a displaced neighbour. Under 1,000 cm⁻¹ HSE06's values, which come from its forces, are now and then rough. ", "definitions": "A local mode here lies outside the perfect crystal's phonon bands (over 1% above their top, or in a gap and 2.5% clear of them), and has at least 30% of its kinetic energy on the light atoms and their neighbours. The defect's other atoms may have modes of their own, which are given apart, and only where they were calculated and lie over 2% above the bands. The point group is that of the atoms within about 3 Å of the defect, to 0.05 Å. Modes that it makes degenerate are given as one, at their mean, since the cell's shape and its k-points can split them, and can lower the point group too. Wavenumbers are harmonic unless they're called anharmonic, and are for each element's commonest isotope. Whether a mode shows in infrared absorption or Raman scattering isn't calculated. A light atom's force constants and own wavenumbers are with every other atom held, along its three principal axes, and aren't lines of a spectrum. Its quartiles are those of the wavenumbers among which its kinetic energy along that axis is shared once all atoms move. Inside the host's bands these are rough, since they rest mostly on the perfect crystal's force constants, and are no sharp lines. A small v is a vacancy.", "structure_in_r²SCAN": {"shape": "One Be lies between the sites, with 3 N at 1.64 to 1.68 Å and 5 Ga at 2.25 to 2.58 Å. One Mn lies on a 4-fold site of Ga, with 4 N at 1.93 to 2.18 Å. Those two atoms are 3.81 Å apart.", "point_group": "Cs", "atoms_Å": {"Be#1": "0.000 0.000 0.000", "N#2": "-1.413 -0.817 0.190", "N#3": "1.428 -0.848 0.233", "N#4": "-0.025 1.665 0.232", "Ga#5": "1.732 1.004 1.016", "Ga#6": "-1.793 0.977 0.990", "Ga#7": "-0.049 -2.041 0.993", "Ga#8": "1.565 -0.948 -1.796", "Ga#9": "-0.052 1.847 -1.798", "Mn#10": "-3.218 -1.850 0.856"}, "largest_force_left_eV/Å": 0.007}, "electrons_in_r²SCAN": {"net_spin_μB": 4, "moments_in_the_atoms'_spheres_μB": {"Mn#10": 3.68}, "least_gap_within_one_spin_at_the_k_point_eV": 0.53, "energies_of_other_net_spins_above_it_unrelaxed_eV": {"2 μB": 1.12, "6 μB": 1.72}}, "top_of_the_host's_phonon_bands_in_r²SCAN": "742 cm⁻¹, from the force constants of a perfect cell of 156 sites. Those lack the long-range field of the longest longitudinal optical waves, which may lie higher, or in a gap. Without that field a gap among the optical bands can also close, and a mode in it then isn't listed.", "local_modes": [{"r²SCAN_wavenumber_cm⁻¹": 873, "degeneracy": 1, "lies": "18% above the host's phonon bands", "shares_of_its_kinetic_energy": {"Be#1": 0.71, "N#2": 0.17, "N#3": 0.03}, "moves_for_a_longest_of_1": {"Be#1": "0.89 0.45 0.01", "N#2": "-0.34 -0.19 0.01", "N#3": "-0.16 0.04 -0.02", "N#4": "-0.05 -0.12 -0.02"}, "changes_of_bonds_with_those_moves": {"Be#1–N#2": 1.38, "Be#1–N#3": -0.7, "Be#1–N#4": -0.55, "Be#1–Ga#5": -0.93, "Be#1–Ga#6": 0.53, "Be#1–Ga#7": 0.43, "Be#1–Ga#8": -0.39, "Be#1–Ga#9": -0.31}, "direction_of_Be#1's_move": "90° from the c axis", "isotopes_in_r²SCAN": [{"change": "¹⁵N in place of ¹⁴N at N#2", "wavenumber_cm⁻¹": 868, "shift_cm⁻¹": -4.7}], "by_method_cm⁻¹": {"r²SCAN": 873, "HSE06": 891, "PBEsol": 850, "RPBE": 862}, "methods'_range_as_%_of_their_mean": 4.7}, {"r²SCAN_wavenumber_cm⁻¹": 820, "degeneracy": 1, "lies": "10% above the host's phonon bands", "shares_of_its_kinetic_energy": {"Be#1": 0.61, "N#3": 0.12, "N#4": 0.11}, "moves_for_a_longest_of_1": {"Be#1": "0.44 -0.90 0.00", "N#2": "-0.02 0.10 0.00", "N#3": "-0.28 0.21 -0.04", "N#4": "-0.03 0.34 0.04"}, "changes_of_bonds_with_those_moves": {"Be#1–N#3": -1.18, "Be#1–N#4": 1.24, "Be#1–Ga#6": 0.77, "Be#1–Ga#7": -0.84, "Be#1–Ga#8": -0.62, "Be#1–Ga#9": 0.67}, "direction_of_Be#1's_move": "90° from the c axis", "by_method_cm⁻¹": {"r²SCAN": 820, "HSE06": 836, "PBEsol": 809, "RPBE": 820}, "methods'_range_as_%_of_their_mean": 3.3}, {"r²SCAN_wavenumber_cm⁻¹": 516, "degeneracy": 1, "lies": "in the gap between the host's phonon bands, from 342 to 538 cm⁻¹", "motion": "It's mostly a motion of other atoms, with under a tenth of its kinetic energy on Be#1.", "shares_of_its_kinetic_energy": {"N#2": 0.31, "N#4": 0.22, "N#3": 0.17, "Be#1": 0.05}, "moves_for_a_longest_of_1": {"Be#1": "-0.04 -0.04 -0.48", "N#2": "-0.07 -0.06 -1.00", "N#3": "-0.29 -0.23 0.64", "N#4": "-0.40 -0.16 0.72", "Ga#5": "0.06 0.03 -0.05", "Ga#6": "0.02 0.05 0.01", "Ga#7": "0.05 -0.01 0.02", "Ga#8": "0.01 0.04 -0.06", "Ga#9": "0.04 -0.01 -0.06"}, "changes_of_bonds_with_those_moves": {"Be#1–Ga#5": 0.3, "Be#1–Ga#6": 0.21, "Be#1–Ga#7": 0.19, "Be#1–Ga#8": -0.29, "Be#1–Ga#9": -0.27}, "by_method_cm⁻¹": {"r²SCAN": 516, "HSE06": 512, "PBEsol": 495, "RPBE": 504}, "methods'_range_as_%_of_their_mean": 4.1}, {"r²SCAN_wavenumber_cm⁻¹": 497, "degeneracy": 1, "lies": "in the gap between the host's phonon bands, from 342 to 538 cm⁻¹", "motion": "It's mostly a motion of other atoms, with under a tenth of its kinetic energy on Be#1.", "shares_of_its_kinetic_energy": {"N#3": 0.37, "N#4": 0.36, "N#2": 0.16}, "moves_for_a_longest_of_1": {"Be#1": "0.08 -0.13 0.02", "N#2": "0.34 -0.56 0.03", "N#3": "0.63 0.76 -0.13", "N#4": "-0.96 -0.16 0.10", "Ga#5": "0.03 -0.06 0.00", "Ga#6": "0.03 0.06 0.00", "Ga#7": "-0.07 0.00 0.00"}, "changes_of_bonds_with_those_moves": {"Be#1–Ga#6": 0.11, "Be#1–Ga#7": -0.12, "Be#1–Ga#9": 0.12}}, {"r²SCAN_wavenumber_cm⁻¹": 487, "degeneracy": 1, "lies": "in the gap between the host's phonon bands, from 342 to 538 cm⁻¹", "shares_of_its_kinetic_energy": {"Be#1": 0.42, "N#4": 0.14, "N#3": 0.12, "N#2": 0.06, "Ga#5": 0.04, "Ga#6": 0.03, "Ga#7": 0.03}, "moves_for_a_longest_of_1": {"Be#1": "0.06 0.04 1.00", "N#2": "0.05 0.03 0.30", "N#3": "0.05 -0.05 0.43", "N#4": "0.00 0.08 0.45", "Ga#5": "-0.08 -0.04 -0.07", "Ga#6": "0.06 -0.04 -0.06", "Ga#7": "0.00 0.07 -0.06", "Ga#8": "0.04 -0.02 -0.06", "Ga#9": "0.00 0.04 -0.06"}, "changes_of_bonds_with_those_moves": {"Be#1–Ga#5": -0.63, "Be#1–Ga#6": -0.5, "Be#1–Ga#7": -0.49, "Be#1–Ga#8": 0.75, "Be#1–Ga#9": 0.74}, "direction_of_Be#1's_move": "4° from the c axis"}, {"r²SCAN_wavenumber_cm⁻¹": 465, "degeneracy": 1, "lies": "in the gap between the host's phonon bands, from 342 to 538 cm⁻¹", "shares_of_its_kinetic_energy": {"N#3": 0.3, "N#4": 0.27, "Be#1": 0.15, "Ga#6": 0.05, "Ga#7": 0.04, "N#2": 0.02}, "moves_for_a_longest_of_1": {"Be#1": "0.50 -0.73 0.00", "N#2": "0.22 -0.19 -0.01", "N#3": "0.69 -0.71 0.10", "N#4": "0.30 -0.89 -0.10", "Ga#6": "-0.14 0.09 0.07", "Ga#7": "-0.01 0.15 -0.06", "Ga#8": "-0.05 0.03 0.04", "Ga#9": "0.00 0.05 -0.03", "Mn#10": "0.02 -0.05 0.01"}, "changes_of_bonds_with_those_moves": {"Be#1–N#3": 0.17, "Be#1–N#4": -0.17, "Be#1–Ga#6": 0.89, "Be#1–Ga#7": -0.81, "Be#1–Ga#8": -0.64, "Be#1–Ga#9": 0.59}}, {"r²SCAN_wavenumber_cm⁻¹": 438, "degeneracy": 1, "lies": "in the gap between the host's phonon bands, from 342 to 538 cm⁻¹", "shares_of_its_kinetic_energy": {"N#2": 0.46, "Be#1": 0.14, "N#4": 0.11, "N#3": 0.08, "Ga#5": 0.06, "Ga#7": 0.03, "Ga#6": 0.02}, "moves_for_a_longest_of_1": {"Be#1": "-0.58 -0.37 0.12", "N#2": "-0.83 -0.49 0.27", "N#3": "-0.42 0.01 -0.04", "N#4": "-0.18 -0.45 -0.03", "Ga#5": "0.12 0.08 0.06", "Ga#6": "0.09 -0.03 -0.05", "Ga#7": "0.02 0.10 -0.05", "Mn#10": "0.07 0.02 -0.03"}, "changes_of_bonds_with_those_moves": {"Be#1–N#2": 0.29, "Be#1–N#4": -0.11, "Be#1–Ga#5": 0.72, "Be#1–Ga#6": -0.45, "Be#1–Ga#7": -0.51, "Be#1–Ga#8": 0.33, "Be#1–Ga#9": 0.38}, "isotopes_in_r²SCAN": [{"change": "¹⁵N in place of ¹⁴N at N#2", "wavenumber_cm⁻¹": 431, "shift_cm⁻¹": -7.0}]}], "light_atoms_in_r²SCAN": [{"atom": "Be#1", "neighbours_Å": {"N#2": 1.643, "N#3": 1.677, "N#4": 1.681, "Ga#5": 2.245, "Ga#6": 2.269, "Ga#7": 2.27, "Ga#8": 2.564, "Ga#9": 2.578}, "principal_axes": [{"axis": "-0.89 -0.45 -0.01", "force_constant_eV/Å²": 20.1, "own_wavenumber_cm⁻¹": 779, "quartiles_cm⁻¹": [660, 870, 870]}, {"axis": "-0.45 0.89 0.00", "force_constant_eV/Å²": 17.1, "own_wavenumber_cm⁻¹": 718, "quartiles_cm⁻¹": [580, 820, 820]}, {"axis": "-0.01 0.00 1.00", "force_constant_eV/Å²": 8.43, "own_wavenumber_cm⁻¹": 504, "quartiles_cm⁻¹": [490, 490, 550]}]}], "bonds_by_method_Å": {"mean from Be#1 to N#2, N#3 and N#4": {"r²SCAN": 1.667, "HSE06": 1.666, "PBEsol": 1.678, "RPBE": 1.676}}, "host_crystal": {"primitive_cell_Å": ["3.1839 0.0000 0.0000", "-1.5920 2.7574 0.0000", "0.0000 0.0000 5.1846"], "supercell_matrices": {"72 sites": [[-2, 1, 1], [2, -1, 1], [3, 3, 1]]}}, "run_times": ["r²SCAN relaxation, force constants and local modes, in VASP, in the small cell (73 atoms): 13,656 s on 16 vCPUs (Intel Xeon).", "HSE06 relaxation and displacements, in VASP, in the small cell (73 atoms): 9,036 s on 32 vCPUs (Intel Xeon).", "PBEsol relaxation and displacements, in VASP, in the small cell (73 atoms): 1,326 s on 16 vCPUs (Intel Xeon).", "RPBE relaxation and displacements, in VASP, in the small cell (73 atoms): 926 s on 16 vCPUs (Intel Xeon).", "r²SCAN single point at another spin, in VASP, in the small cell, 2 runs (73 atoms): 214 to 377 s each on 16 vCPUs (Intel Xeon)."]}